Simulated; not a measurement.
{"formula": "Gd3BiRh4O14", "space_group": "R-3m", "property": "magnetic ground state among collinear orders", "method": {"name": "r²SCAN", "program": "dft", "known_error": "On compounds whose moments are Gd's in our tests, it told rightly whether a magnet has a net moment or is an antiferromagnet in 74 of 88, and gave a net moment to 14 of the 68 antiferromagnets. Its competing phases and elements may have used any of our builds. Put on one zero, their energies agreed within 0.13 meV per atom in nine of ten, but about one magnetic run in fifty ended in another state."}, "notes": ["The moments are spins alone, and a site's is that within a sphere whose radius is about 0.4 of its atom's shortest bond. That holds only a third to three quarters of a 4d or 5d ion's spin.", "A label such as Rh1 counts that element's sites, in the structure's order.", "The values with spin–orbit coupling rest on a further run, with no atom moved and the spins started along c. All the others leave it out.", "Without a U, r²SCAN can turn an insulating oxide or halide with moments into a metal.", "The magnetic orders were compared without spin–orbit coupling, which is strong on Rh, and can change which is lowest.", "r²SCAN can give a metal moments that are too large, or that the real one lacks, and can choose the wrong order."], "caution": "Some of these results are doubtful; see the notes after them.", "values": {"magnetic_order": "ferromagnetic", "kind_of_order_is_decided_in_this_method": false, "net_moment_μB_per_formula_unit": 23.36, "magnetisation_T": 1.02, "site_moments_μB": {"Gd": 6.83, "Rh1": 0.56, "Rh2": 0.25, "O3": 0.08}, "spin_polarisation_at_fermi_level_percent": -30, "with_spin_orbit": {"sizes_of_spin_moments_μB": {"Gd": 6.8, "Rh": {"from": 0.23, "to": 0.56}}, "net_spin_moment_μB_per_formula_unit": 23.11}, "without_it_on_the_same_k_points": {"sizes_of_spin_moments_μB": {"Gd": 6.83, "Rh": {"from": 0.24, "to": 0.56}}, "net_spin_moment_μB_per_formula_unit": 23.26}, "list_of_orders": [{"order": "parallel spins", "energy_meV_per_magnetic_atom": 0}, {"order": "spins opposed in none of the Rh1–Rh2 pairs at 6.24 Å, none of the Rh1–Rh1 pairs at 7.24 Å, 2/3 of the Gd–Gd pairs at 3.60 Å and 1/3 of the Gd–Rh1 pairs at 3.60 Å", "energy_meV_per_magnetic_atom": 1.3}, {"order": "spins opposed in none of the Rh1–Rh2 pairs at 6.24 Å, none of the Rh1–Rh1 pairs at 7.24 Å, 2/3 of the Gd–Gd pairs at 3.60 Å and 2/3 of the Gd–Rh1 pairs at 3.60 Å", "energy_meV_per_magnetic_atom": 4.0}]}, "structure": {"cell": {"a": 7.193, "c": 17.79}, "sites": [["Gd", "9d", 0.5, 0, 0.5], ["Bi", "3a", 0, 0, 0], ["Rh", "3b", 0, 0, 0.5], ["Rh", "9e", 0.5, 0, 0], ["O", "6c", 0, 0, 0.1247], ["O", "18h", 0.1388, 0.8612, 0.6947], ["O", "18h", 0.1396, 0.8604, 0.4446]], "relaxed_in": "r²SCAN", "starting_structure": "a guess, made by putting other elements into another crystal's structure, and relaxing or resizing it with learned potentials"}, "ground_state": {"method": "r²SCAN", "program": "dft", "energy_above_hull_meV_per_atom": 0}, "notes_on_the_results": {"notes": ["By their coarse meshes of k-points, the list's energies can be several meV off.", "The polarisation is averaged over about 0.1 eV, and is negative since it favours the minority spin.", "The magnetic order is undecided, since the lowest states are too close to rank with confidence. One of them has a net moment of 9.4 μB per formula unit, and the values are for another.", "This is the lowest state found from 22 collinear starts. The list's distances and energies, per magnetic atom, are from rougher runs with fewer k-points, on the structure relaxed from parallel spins. With the full k-points, and relaxed only where that promised a gain, the best other state lies 1.0 meV per magnetic atom higher. The list leaves out further states, from +8.1 up. The atoms that count as magnetic here are all of the Gd and 1/4 of the Rh."]}}